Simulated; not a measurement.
{"series": "The ideal strength of diamond-cubic Si in shear on (1 1 1) along [1 1 -2], with a guest on 1 of 32 Si sites", "what_changes": "the guest", "about": "These values are gathered from the members' own records, and the series may have further members that aren't given here. A pair of members is compared in the methods that have both. The methods disagree on it if two put it in opposite orders, each by more than any stated margin, and it's otherwise too close to tell if one is within that margin. Signs are counted likewise. A percentage is null where the mean size is within the margin. Agreement between methods doesn't show that they're right.", "quantities": [{"quantity": "the peak stress, in GPa", "methods_and_checks": ["The ideal strength is the first peak of the true stress against the engineering strain, along a path that keeps the cell's periodicity and the symmetry that the load leaves. It is an upper bound for a crystal with no defects, and real ones usually fail far below it. But where a guest's first peak comes at under 65% of the strain of the pure host's, its path is followed on, and a clearly higher peak is given in its place, unless the cell keeps a strain of over 5% along the load, or a change in energy of over 0.2 eV, once it's unloaded from there. Each functional followed its own path in VASP 6.6.1 (a patched build), but any value of HSE06's is an estimate from a single point. Earlier instabilities were tested only in the pure host. Values of this sort haven't been checked against measurements."], "members": [{"member": "B", "note": "HSE06's estimate is rough, since on its coarser k-mesh the same estimate of r²SCAN's own stress is 17% off. ", "r2SCAN": 9.47, "PBEsol": 6.82, "RPBE": 7.95, "HSE06": 10.0}, {"member": "C", "note": "HSE06's estimate is rough, since on its coarser k-mesh the same estimate of r²SCAN's own stress is 10% off. ", "r2SCAN": 9.24, "PBEsol": 6.57, "RPBE": 7.74, "HSE06": 10.5}, {"member": "Ge", "note": "HSE06's estimate is rough, since on its coarser k-mesh the same estimate of r²SCAN's own stress is 10% off. ", "r2SCAN": 9.33, "PBEsol": 6.64, "RPBE": 7.7, "HSE06": 9.63}, {"member": "As", "note": "HSE06's estimate is rough, since on its coarser k-mesh the same estimate of r²SCAN's own stress is 19% off. ", "r2SCAN": 9.06, "PBEsol": 6.42, "RPBE": 7.5, "HSE06": 9.86}, {"member": "Sn", "note": "HSE06's estimate is rough, since on its coarser k-mesh the same estimate of r²SCAN's own stress is 13% off. ", "r2SCAN": 8.7, "PBEsol": 6.3, "RPBE": 7.28, "HSE06": 9.08}], "agreement": {"margin": 0.2, "all methods": {"on_each_member's_sign": {"agree": 5, "disagree": 0}, "on_each_pair's_order": {"agree": 3, "disagree": 2, "too_close_to_tell": 5}}, "PBEsol against r2SCAN": {"on_each_member's_sign": {"agree": 5, "disagree": 0}, "on_each_pair's_order": {"agree": 6, "disagree": 0, "too_close_to_tell": 4}, "mean_difference": -2.61, "mean_absolute_difference_as_percent_of_the_mean_size": 28.5, "mean_absolute_difference_in_changes_between_members_as_percent_of_their_mean_size": 33.7}, "RPBE against r2SCAN": {"on_each_member's_sign": {"agree": 5, "disagree": 0}, "on_each_pair's_order": {"agree": 6, "disagree": 0, "too_close_to_tell": 4}, "mean_difference": -1.53, "mean_absolute_difference_as_percent_of_the_mean_size": 16.7, "mean_absolute_difference_in_changes_between_members_as_percent_of_their_mean_size": 26.5}, "HSE06 against r2SCAN": {"on_each_member's_sign": {"agree": 5, "disagree": 0}, "on_each_pair's_order": {"agree": 4, "disagree": 2, "too_close_to_tell": 4}, "mean_difference": 0.654, "mean_absolute_difference_as_percent_of_the_mean_size": 7.1, "mean_absolute_difference_in_changes_between_members_as_percent_of_their_mean_size": 129.3}}}, {"quantity": "the peak stress's change from the pure host's, in per cent", "methods_and_checks": ["The ideal strength is the first peak of the true stress against the engineering strain, along a path that keeps the cell's periodicity and the symmetry that the load leaves. It is an upper bound for a crystal with no defects, and real ones usually fail far below it. But where a guest's first peak comes at under 65% of the strain of the pure host's, its path is followed on, and a clearly higher peak is given in its place, unless the cell keeps a strain of over 5% along the load, or a change in energy of over 0.2 eV, once it's unloaded from there. Each functional followed its own path in VASP 6.6.1 (a patched build), but any value of HSE06's is an estimate from a single point. Earlier instabilities were tested only in the pure host. Values of this sort haven't been checked against measurements."], "members": [{"member": "B", "note": "HSE06's estimate is rough, since on its coarser k-mesh the same estimate of r²SCAN's own stress is 17% off. ", "r2SCAN": 0.1, "PBEsol": 1.8, "RPBE": 1.8}, {"member": "C", "note": "HSE06's estimate is rough, since on its coarser k-mesh the same estimate of r²SCAN's own stress is 10% off. ", "PBEsol": -1.9, "RPBE": -0.9}, {"member": "Ge", "note": "HSE06's estimate is rough, since on its coarser k-mesh the same estimate of r²SCAN's own stress is 10% off. ", "r2SCAN": -1.4, "PBEsol": -1.0, "RPBE": -1.3}, {"member": "As", "note": "HSE06's estimate is rough, since on its coarser k-mesh the same estimate of r²SCAN's own stress is 19% off. ", "RPBE": -3.9}, {"member": "Sn", "note": "HSE06's estimate is rough, since on its coarser k-mesh the same estimate of r²SCAN's own stress is 13% off. ", "r2SCAN": -8.0, "PBEsol": -5.9, "RPBE": -6.7}]}]}